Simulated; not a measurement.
{"reaction": "Mo(CH2CHCH2)4 + N2H4 → Mo(CH2CHCH2)3(NH2NH) + CH3CHCH2", "what": "Protolysis in the gas: the NH2NH of N2H4 takes the place of CH2CHCH2 on Mo, and that leaves with its H.", "abbreviations": {"CH2CHCH2": "allyl"}, "about": "One reaction of two uncharged molecules in the gas. The first is a precursor for atomic layer or chemical vapour deposition, a fragment of one or the product of its earlier exchanges, and the other a co-reactant, etchant, by-product or radical that it may meet. Such reactions run where doses overlap, and are only analogues of those on a surface. The reaction was listed by rule, so the same pair may react faster in another way, and its molecules may never have been made. Each is taken as a monomer, though some, such as BH3 and many of Al's, dimerise. Formulas show which atoms are joined, and no multiple bonds.", "method": {"program": "PySCF 2.15.1, in Gaussian basis sets with density fitting. Elements beyond Kr have scalar-relativistic core potentials, and lighter ones no relativity.", "search": "The learned potential OrbMol-v2 searched each molecule's shapes, conformers and spins. It sought the path from random guesses with the bonds half made, and by drawing the free molecules together, and followed each saddle down on both sides. Isomers of one complex are taken to interconvert freely.", "structures": "The lowest few forms of each molecule and the lowest path's saddles were relaxed in ωB97X-D3(BJ), in def2-TZVP with def2-SVP on C and H. So were that path's intermediates, and the reactants' complex and the deepest one where the potential binds them by over 34 kJ/mol, in one whole spin. That functional also gave the harmonic vibrations (by finite differences), the dipoles, the Mayer bond orders and the Hirshfeld charges, whose free atoms are spherical, spin-restricted Hartree–Fock ones.", "energies": "Single points on those structures in def2-TZVPD, with no counterpoise correction. ωB97M-V is the main method, and each molecule has the spin that is lowest in it. Open shells are unrestricted, and so is a singlet saddle, pair's complex or molecule with a partly filled d shell, where ωB97X-D3(BJ) finds that lower. Those states were tested for stability only in that functional, from which the others start. The d⁰ molecules of Cr, Ru and Os were tested too, unless a doubt says otherwise, but are taken as open shells only where all four functionals prefer that by 8 kJ/mol or more, since exact exchange favours it. Other singlet molecules are restricted and untested. r²SCAN has no exact exchange, and usually puts barriers too low. Spin–orbit coupling is left out, but for the levels of free O, OH and halogen atoms, which are from separate first-order PBE0 runs in our DFT code.", "thermal_terms": "Ideal gases at 1 bar, of rigid rotors with unscaled harmonic vibrations, each in one conformer. The entropy of modes under about 100 cm⁻¹ is damped by Grimme's formula. All the methods share these terms.", "rates": "Transition-state theory from the free reactants over each saddle, with Eckart's tunnelling. That is in series with their meeting, as hard spheres 5 Å across, and with the products' parting, by detailed balance with such a meeting (or for a single product, with its falling apart at kT/h). They're forward rates, in the limit of high pressure, with any complex in a steady state. An error of 10 kJ/mol changes one eightfold at 300 °C. The shared entropies' error can be tenfold too, and isn't in the spread."}, "known_errors": ["Against measurements on small molecules, ωB97M-V missed three of our five marks. Its reaction enthalpies are off by 7 kJ/mol on average (8%) in 27 cases with no transition metal, which passed, and by 20 (24%) in 14 with one, which missed. Its 16 rates of abstraction are off threefold on average, which passed. Its 12 other rates are off twentyfold, and their changes between like cases by 106%, which missed. The worst are its only two of transition metals: Ti(NMe2)4 with NH3 is ten million times too slow, for no known reason, and Fe(CO)4 with H2, which changes spin, 20,000 times too fast. Its 20 activation energies are off by 7 kJ/mol (42%), which missed. In that order CCSD(T), which lacks that Ti case, is off by 6%, 16%, elevenfold, eightfold and 21%. Four more cases have no calculated rate. Nearly all the rates are of silanes and germanes, and none is of Mo, W, Ru, Rh or Ir, nor of an exchange between centres, a silylation, an addition to an oxo or a transfer of O.", "In 47 random cases with a rate, most of them small, a separate search from other random starts gave one over ten times higher in 1 (2%), by 300,000 times, and over ten times lower in 2.", "DFT refines only the potential's lowest saddle for a stage, unless that fails. "], "molecules": {"Mo(CH2CHCH2)4": {"spin": "singlet", "reacting_bonds": ["Mo–C 2.29 Å, order 0.52; summed over that group's 3 donor atoms, 1.93"], "charges_e": ["Mo +0.48"], "dipole_D": 0.01, "symmetry_number": 4}, "N2H4": {"spin": "singlet", "reacting_bonds": ["H–N 1.02 Å, order 0.99"], "dipole_D": 2.04, "symmetry_number": 2}, "Mo(CH2CHCH2)3(NH2NH)": {"spin": "singlet", "reacting_bonds": ["Mo–N 2.11 Å, order 0.62; summed over that group's 2 donor atoms, 1.46"], "charges_e": ["Mo +0.50"], "dipole_D": 2.26, "symmetry_number": 1}, "CH3CHCH2": {"spin": "singlet", "reacting_bonds": ["H–C 1.10 Å, order 0.96"], "dipole_D": 0.39, "symmetry_number": 1}}, "reaction_enthalpy_at_298_K_kJ_mol": {"ωB97M-V": -45.7, "PW6B95-D3(BJ)": -43.0, "PBE0-D3(BJ)": -45.5, "r²SCAN-D4": -59.8, "range": "16.8 kJ/mol, 35% of their mean size", "signs": "agree"}, "of_which_zero_point_kJ_mol": -5.2, "reaction_entropy_at_298_K_J_mol_K": 27.9, "ωB97M-V_reaction_free_energy_at_1_bar_kJ_mol": {"100 °C": -56.1, "200 °C": -58.8, "300 °C": -61.4, "400 °C": -64.1}, "paths": [{"whole_spin": "singlet", "tries": 212, "path": "The lowest found. A lower one may exist.", "stages": [{"saddle_between": "the reactants' complex and the products' complex, by descents on the potential, whose saddle is like this one", "imaginary_mode_cm-1": "1224i", "enthalpy_over_the_free_reactants_at_298_K_kJ_mol": {"ωB97M-V": 98.5, "PW6B95-D3(BJ)": 92.0, "PBE0-D3(BJ)": 80.4, "r²SCAN-D4": 60.5, "range": "38.0 kJ/mol, 46% of their mean size", "signs": "agree"}, "of_which_zero_point_kJ_mol": -8.7, "entropy_at_298_K_J_mol_K": -161.1, "parting": ["Mo–C 2.71 Å, order 0.44; summed over that group's 3 donor atoms, 0.61", "H–N 1.37 Å, order 0.33"], "forming": ["Mo–N 2.18 Å, order 0.65; summed over that group's 2 donor atoms, 0.67", "H–C 1.31 Å, order 0.67"], "charge_on_the_first_reactants_atoms_e": 0.0, "structure_Å": "Mo 0.00 0.00 0.00; C -1.03 -0.16 -2.05; H -0.74 0.69 -2.67; H -0.97 -1.12 -2.56; C -2.05 -0.02 -1.08; H -2.68 -0.87 -0.83; C -2.09 1.08 -0.21; H -1.86 2.08 -0.55; H -2.78 1.02 0.64; C 1.69 1.42 3.22; H 2.66 1.88 3.45; H 1.22 0.91 4.07; C 0.81 2.13 2.36; H 1.24 2.96 1.78; C -0.47 1.74 2.03; H -1.00 1.04 2.69; H -1.09 2.44 1.47; C 1.75 0.02 -1.50; H 2.60 -0.63 -1.29; H 1.35 -0.06 -2.51; C 1.69 1.25 -0.80; H 2.42 1.43 -0.01; C 0.54 2.04 -0.92; H 0.05 2.16 -1.89; H 0.45 2.92 -0.27; C 0.39 -2.25 -0.40; H 0.37 -2.64 -1.42; H 1.32 -2.46 0.13; C -0.84 -2.11 0.27; H -1.73 -2.37 -0.31; C -1.00 -1.39 1.48; H -0.34 -1.53 2.34; H -2.04 -1.19 1.77; N 1.60 -0.52 1.39; H 1.76 0.44 2.35; H 1.35 -1.34 1.92; N 2.99 -0.64 1.03; H 3.54 -0.65 1.88; H 3.15 -1.54 0.57"}]}], "rates": {"°C": [100, 200, 300, 400], "log10_rate_constant_cm3_per_molecule_and_s": {"ωB97M-V": [-28.2, -25.3, -23.4, -21.9], "PW6B95-D3(BJ)": [-27.3, -24.6, -22.8, -21.4], "PBE0-D3(BJ)": [-25.6, -23.3, -21.7, -20.5], "r²SCAN-D4": [-22.9, -21.1, -19.9, -19.0], "range": [5.3, 4.2, 3.5, 2.9]}, "ωB97M-V_log10_chance_per_collision": [-18.8, -16.0, -14.1, -12.7], "ωB97M-V_limited_at_300_°C_by": "a saddle", "ωB97M-V_tunnelling_factor_at_the_highest_saddle": [3.1, 1.9, 1.5, 1.4]}, "run_times": ["search over shapes, conformers and spins, with the learned potential OrbMol-v2, 2 runs (30 to 33 atoms): 248 to 324 s each on 16 vCPUs (AMD EPYC).", "ωB97X-D3(BJ) relaxations and vibrations, and single points in four functionals, in PySCF, 2 runs (30 to 33 atoms): 3,839 to 4,493 s each on 16 vCPUs (AMD EPYC).", "search over shapes, conformers and spins, with the learned potential OrbMol-v2, 2 runs (6 to 9 atoms): 16 to 29 s each on 4 vCPUs (AMD EPYC).", "ωB97X-D3(BJ) relaxations and vibrations, and single points in four functionals, in PySCF, 2 runs (6 to 9 atoms): 35 to 117 s each on 4 vCPUs (AMD EPYC).", "search for a reaction's path, with the learned potential OrbMol-v2, 2 runs (39 atoms): 3,254 to 5,191 s each on 16 vCPUs (AMD EPYC).", "ωB97X-D3(BJ) saddle search and vibrations, and single points in four functionals, in PySCF (39 atoms): 8,286 s on 16 vCPUs (AMD EPYC)."]}